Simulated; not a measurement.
{"series": "Defects on a site of Zn in crystalline InGaZnO4 with Ga and Zn ordered, at the charge 0", "what_changes": "the guest", "about": "These values are gathered from the members' own records, and the series may have further members that aren't given here. A pair of members is compared in the methods that have both. The methods disagree on it if two put it in opposite orders, each by more than any stated margin, and it's otherwise too close to tell if one is within that margin. Signs are counted likewise. A percentage is null where the mean size is within the margin. Agreement between methods doesn't show that they're right.", "quantities": [{"quantity": "the relaxation volume, in Å³", "methods_and_checks": ["Plane-wave PAW DFT, from supercells' stresses, with each method on its own lattice. Against measurements, and as a share of their mean size, HSE06 missed the volumes of 12 dopants in Si, Ge, GaAs and diamond by 20% on average, the pressure shifts of 16 levels in Si, Ge, GaAs and InP by 19%, and the traceless dipoles of 6 defects in Si and diamond by 26%, with every clear sign right. Most of those levels' shifts are largely the band's own. No other host was checked, and so no oxide or nitride."], "members": [{"member": "Li on a site of Zn", "HSE06": -0.4, "DD-r²SCAN": -0.4, "HSEsol": -0.6}, {"member": "Mg on a site of Zn", "HSE06": -0.8, "DD-r²SCAN": -0.6, "r²SCAN": -0.5}], "agreement": {"margin": 0.7, "all methods": {"on_each_member's_sign": {"agree": 0, "disagree": 0, "too_close_to_tell": 2}, "on_each_pair's_order": {"agree": 0, "disagree": 0, "too_close_to_tell": 1}}, "DD-r²SCAN against HSE06": {"on_each_member's_sign": {"agree": 0, "disagree": 0, "too_close_to_tell": 2}, "on_each_pair's_order": {"agree": 0, "disagree": 0, "too_close_to_tell": 1}, "mean_difference": 0.1, "mean_absolute_difference_as_percent_of_the_mean_size": null, "mean_absolute_difference_in_changes_between_members_as_percent_of_their_mean_size": null}}}]}